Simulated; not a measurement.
{"formula": "Pt3InSb2", "space_group": "Cmcm", "property": "Bader charges", "method": {"name": "r²SCAN, with Bader's analysis of the density", "program": "our DFT code", "known_error": "In our tests on over 100 crystals, our DFT code's and VASP's mean charges of an element differed by 0.01 e in the median, and by about 0.3 e at most, in perchlorates, where our DFT code's match a calculation with all the electrons."}, "notes": ["A Bader charge is not an oxidation state: in a salt it's usually smaller, and in an alloy it also counts how the atoms share the space.", "Our own script averages the atoms' charges, and gives any maximum of the density on a bond between two like atoms of a non-metal or metalloid to those atoms.", "Electrons between the atoms, as in an electride, count as an atom's unless the density has a maximum there.", "The values leave out spin–orbit coupling."], "values": {"mean_charges_e": {"Pt": -0.78, "In": 0.89, "Sb": 0.72}, "mean_basin_volumes_Å3": {"Pt": 21.6, "In": 17.7, "Sb": 20.3}}, "structure": {"cell": {"a": 12.478, "b": 7.183, "c": 5.49}, "sites": [["Pt", "4a", 0, 0, 0], ["Pt", "8e", 0.328, 0, 0], ["In", "4c", 0, 0.343, 0.25], ["Sb", "8g", 0.162, 0.8287, 0.25]], "relaxed_in": "r²SCAN", "starting_structure": "a guess, made by putting other elements into another crystal's structure, and relaxing or resizing it with learned potentials"}, "ground_state": {"method": "r²SCAN", "program": "our DFT code", "energy_above_hull_meV_per_atom": 0, "magnetic_order": "none"}, "run_times": {"this_property": ["Our DFT code, r²SCAN single point with Bader charges (12 atoms, 360 k-points): 13 s on 16 vCPUs (AMD EPYC)."]}}